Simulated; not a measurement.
{"film": "amorphous In–Sn–Zn oxide (In:Sn:Zn = 4:1:1)", "defect": "an oxygen vacancy", "series": "Oxygen vacancies in amorphous In–Sn–Zn oxide (In:Sn:Zn = 4:1:1), from site to site", "method": "Plane-wave PAW DFT in our DFT code, at the one k-point (¼, ¼, ¼) and at the film's own fixed lattice. r²SCAN found the structures, with the middle of a smooth cutoff at 330 eV in the searches and then at 540 eV. HSE06, DD-PBE0 and HISS are single points at those structures, at 510 eV. DD-PBE0 has 1/ε∞ = 0.248 of exact exchange, by the film's calculated ε∞, and HISS is a double range-separated hybrid. An even number of electrons was relaxed without spin, and then tested for a lower magnetic state in r²SCAN, but in the hybrids only at saddles with a narrow gap. \"HSE06, relaxed\" is no single point, but has each structure converged again in HSE06. At each charge DFT relaxed starting structures about the site, and for a full shell that stayed there a learned potential proposed more. The lowest form at the site was taken, which needn't be the lowest in the cell. Where hops were searched, it then settled, step by step, into any lower minimum that it reaches with its electrons kept, either over less than 0.2 eV or, if that minimum is no hop away, by a way no higher than its lowest hop. Values are for the settled form unless they say otherwise. A vacancy lies at that O site of the perfect film which is left over when all O are matched to those by the least movement, so it can move while trapped electrons stay on some of the same metals. An ionised one often settles at another site, and its main level then includes that move. Annealing, which wasn't done, would let an ionised one find lower sites and the glass close up further about it, and so raise its levels. Where no other start held two electrons, some moved metals or an O by 1 to 3 Å to make room for them, and how fast such a form arises is unknown. A hop moves an O or H by over 1.5 Å to another site, or changes what an H is bonded to. It keeps any trapped electrons at every minimum and saddle on its way, and in r²SCAN has a barrier back of at least 0.15 eV. Its barrier is r²SCAN's highest saddle over the start, with no zero-point energy or correction for images. Where it has several, those within 0.1 eV of that one were tested too, and some lower ones, as where its prefactor is large. Its rate adds the waiting time over any of them that lengthens the wait by a quarter or more in some method. An untested one may still be the slowest. A rate is along that one way, and counts no time in any minimum but the start. A hop's end may fall further. A single hop may be undone, so these aren't the activation energies of diffusion. Climbing-image nudged elastic bands (NEBs) ran towards the likeliest neighbouring minima. A saddle was sought at each hump, and any that converged was relaxed down both sides, until saddles, or NEBs with no hump, joined the two ends, or a few rounds had run. The lowest hops found are given, with each sort of end in turn. Rates are from harmonic transition-state theory with quantum modes and no thermal expansion, times Skodje and Truhlar's tunnelling factor for a parabolic barrier. A prefactor is one saddle's rate divided by exp(−barrier/kT), so it includes the zero-point energy, which the barrier leaves out. Every method's rate has r²SCAN's prefactor, in which any other mode within 15 cm⁻¹ of zero counts as 15. The modes are the whole cell's, at the lower cutoff. Structures and charges are r²SCAN's. A metal counts as bonded to O and to H within 2.65 and 2.45 Å for In, 2.6 and 2.35 Å for Sn and 2.5 and 2.25 Å for Zn. A bond to O is broken or made if it passes that by 0.15 Å on both sides. Coordinates are in Å from the O, the vacant site, the H or the middle of two H.", "film's_making": "The film is modelled by 6 cubic and periodic cells of 150 atoms, with no surface and no hydrogen of their own. They're fully oxidised (In at +3, Sn at +4, Zn at +2), so no cation dopes them, and they have no carriers. A learned potential cooled each from a melt, at 30 K/ps from 1,900 to 700 K, at no pressure. Its cations began mixed at random, and cells so small can't show whether they would separate. r²SCAN relaxed the cells to zero pressure, though a cube keeps a shear stress, mostly of 1 to 2 GPa, and aged them: it put a vacancy (neutral, and +2) or a proton at each O, or a hydride beside each metal atom, relaxed, undid that and relaxed again, and kept forms that were over 0.04 eV lower with no O–O or metal–metal bond. A wider search can still find lower ones. A sputtered or ALD film isn't made so, and its structure may differ.", "known_errors": "A random sample of defects was repeated, across some tens of amorphous oxides of In or Sn with various other cations. At the same structures, 55 r²SCAN barriers differed in VASP by 0.04 eV (root mean square; 5% of their mean). Against the RPA at the same structures, 227 barriers differed by 14% of their mean in r²SCAN, 8% in HSE06, 7% in DD-PBE0 and 18% in HISS (root mean squares). On average r²SCAN's were 7% lower, and HISS's 7% higher. The following tests are of the same methods in amorphous In–Ga–Zn oxides, and not in this film. At 34 sites r²SCAN's search was repeated with twice the effort and another seed. Of their 50 lowest barriers, 37 stayed within 0.05 eV. The rest moved by a median of 24%, and three several-fold, mostly as the defect began in another form. At the full cutoff and with opposite finite differences, 12 hops' r²SCAN prefactors moved by 0.08 of a decade (root mean square; 20%), but the harmonic approximation itself wasn't tested. Converged again in cells eight times as large, in r²SCAN at the lower cutoff, 61 barriers moved by 0.10 eV (root mean square; 12% of their mean), and most where the defect rearranges the film widely. Nine more had saddles whose filled level lay over r²SCAN's conduction edge or within 0.3 eV of it, and at least four of those ionised. Even with their electrons kept at the defect, the nine fell by 25% on average (17% in HSE06 at those structures), and two by over 75%. ", "lab_check": "Nothing that this method gives for defects in this film has been checked against measurements. Against six measured amorphous oxides with Sn or Mg, HSE06's gaps were on average 31% too narrow, and HISS's and DD-PBE0's 12 and 15% off (root mean squares). What follows is of the same method in oxides of In, Ga and Zn alone. We found no measured barrier or rate that is known to be this defect's, so these values are unchecked. Models of films' anneals and transistors' drift that were built on like calculations have missed their tests against measurements.", "cell": {"atoms": "In40 Sn10 Zn10 O90", "side_Å": 12.47, "film's_density_g/cm³": 6.72}, "site": "cell 6, site 67 (In3Zn), an O that was chosen at random, apart from its cell's others", "charges": [{"charge": "+2", "start": {"vacant_O_site_in_the_perfect_film,_which_isn't_the_chosen_one": {"its_metals_(and_how_many_O_each_has)": "Zn at 1.98 Å (4 O), Sn at 2.00 Å (6 O), In at 2.11 Å (6 O), In at 2.42 Å (6 O)", "Bader_charge_e": -1.29, "electron's_potential_energy_over_the_mean_at_O_eV": 0.17}}, "search": "20 relaxations at neighbouring places, 28 NEBs and 35 saddles", "hops": [{"hop": "the vacancy moves", "saddles_on_the_way": 2, "film's_change": {"furthest_move": "O by 1.98 Å", "move_over_0.5_Å": "5 O, 1 Sn and 1 Zn", "bonds_broken": "3 In–O, 2 Sn–O and 2 Zn–O", "bonds_made": "3 In–O, 1 Sn–O and 1 Zn–O"}, "saddle": {"its_unstable_mode_moves_most": "O", "moving_O's_metals": "In at 2.05 Å (5 O), In at 2.21 Å (6 O)", "atoms_within_3.5_Å_of_the_moving_O_xyz": "O 0.00 0.00 0.00; In 1.02 1.72 -0.44; In 0.08 0.22 2.20; Zn -2.66 -0.11 0.61; O 0.03 2.35 1.49; In -1.47 -1.46 -2.12; O -2.31 -2.01 0.50; O 1.81 -1.27 2.28; O -2.11 0.52 2.39; In 2.46 -2.17 0.52; O 0.44 -1.87 -2.72; O 1.34 1.71 -2.61; In -2.48 1.53 -1.80; O -3.13 -0.40 -1.52", "imaginary_wavenumber_cm⁻¹": 68}, "end": {"metals_about_the_emptied_site": "In3Zn"}, "end_over_the_start_eV": {"r²SCAN": 0.46, "HSE06": 0.5, "DD-PBE0": 0.5, "HISS": 0.62, "HSE06, relaxed": 0.49}, "barrier_eV": {"r²SCAN": 0.74, "HSE06": 0.79, "DD-PBE0": 0.79, "HISS": 0.94, "HSE06, relaxed": 0.77}, "barrier's_range_across_methods": {"eV": 0.2, "percent_of_their_mean": 25}, "repeats": [{"method": "Exact exchange with RPA correlation in our DFT code, on r²SCAN's orbitals, with a screening cutoff of 200 eV and at the same k-point and structures. The program warns of so coarse a mesh, but in one InGaZnO₄ cell a 2×2×2 one moved a level and two barriers by under 0.01 eV (about 1% of a barrier).", "barrier_eV": 0.73}], "zero-point_change_eV": -0.02, "rates": {"100 °C": {"prefactor_THz": 6.9, "log10_of_the_rate_per_second": {"r²SCAN": 2.9, "HSE06": 2.1, "DD-PBE0": 2.2, "HISS": 0.2, "HSE06, relaxed": 2.5}, "range_in_decades": 2.7}, "250 °C": {"prefactor_THz": 6.6, "log10_of_the_rate_per_second": {"r²SCAN": 5.7, "HSE06": 5.2, "DD-PBE0": 5.2, "HISS": 3.8, "HSE06, relaxed": 5.4}, "range_in_decades": 1.9}, "400 °C": {"prefactor_THz": 6.5, "log10_of_the_rate_per_second": {"r²SCAN": 7.3, "HSE06": 6.9, "DD-PBE0": 6.9, "HISS": 5.8, "HSE06, relaxed": 7.1}, "range_in_decades": 1.5}}}, {"hop": "the vacancy moves", "saddles_on_the_way": 1, "film's_change": {"furthest_move": "O by 2.23 Å", "move_over_0.5_Å": "5 O, 2 Zn and 2 In", "bonds_broken": "4 In–O, 1 Sn–O and 2 Zn–O", "bonds_made": "3 In–O, 1 Sn–O and 1 Zn–O"}, "saddle": {"its_unstable_mode_moves_most": "O", "moving_O's_metals": "In at 2.07 Å (5 O), Zn at 2.14 Å (4 O), In at 2.20 Å (6 O)", "atoms_within_3.5_Å_of_the_moving_O_xyz": "O 0.00 0.00 0.00; In -0.42 1.43 -1.43; Zn -1.39 -1.46 -0.71; In 1.76 -0.23 1.29; O -0.15 -0.93 2.25; Sn -1.47 0.59 2.10; O -2.35 0.33 -1.20; O 2.03 1.84 0.89; O 0.12 -2.81 -0.73; O -0.32 0.12 -3.07; In 1.15 -1.91 -2.30; In -0.06 -2.95 1.42; O -2.85 -0.76 1.45; O 1.38 2.48 -1.86; O 2.04 -2.40 1.27", "imaginary_wavenumber_cm⁻¹": 132}, "end": {"metals_about_the_emptied_site": "In3"}, "end_over_the_start_eV": {"r²SCAN": -0.02, "HSE06": 0.05, "DD-PBE0": 0.05, "HISS": 0.18, "HSE06, relaxed": 0.06}, "barrier_eV": {"r²SCAN": 1.03, "HSE06": 1.04, "DD-PBE0": 1.04, "HISS": 1.15, "HSE06, relaxed": 1.04}, "barrier's_range_across_methods": {"eV": 0.12, "percent_of_their_mean": 11}, "zero-point_change_eV": -0.02, "rates": {"100 °C": {"prefactor_THz": 34.0, "log10_of_the_rate_per_second": {"r²SCAN": -0.4, "HSE06": -0.5, "DD-PBE0": -0.5, "HISS": -2.0, "HSE06, relaxed": -0.6}, "range_in_decades": 1.6}, "250 °C": {"prefactor_THz": 34.0, "log10_of_the_rate_per_second": {"r²SCAN": 3.6, "HSE06": 3.6, "DD-PBE0": 3.5, "HISS": 2.5, "HSE06, relaxed": 3.5}, "range_in_decades": 1.1}, "400 °C": {"prefactor_THz": 34.0, "log10_of_the_rate_per_second": {"r²SCAN": 5.8, "HSE06": 5.8, "DD-PBE0": 5.8, "HISS": 4.9, "HSE06, relaxed": 5.7}, "range_in_decades": 0.9}}}, {"hop": "the vacancy moves", "saddles_on_the_way": 1, "film's_change": {"furthest_move": "O by 1.91 Å", "move_over_0.5_Å": "1 O, 1 In and 1 Sn", "bonds_broken": "2 In–O and 2 Sn–O", "bonds_made": "2 In–O and 1 Sn–O"}, "saddle": {"its_unstable_mode_moves_most": "O", "moving_O's_metals": "Zn at 1.92 Å (4 O), In at 2.17 Å (6 O), In at 2.30 Å (6 O)", "atoms_within_3.5_Å_of_the_moving_O_xyz": "O 0.00 0.00 0.00; Zn 0.60 1.09 1.46; In 1.02 -1.89 0.30; In -0.87 -0.40 -2.09; O 0.35 -2.02 -1.64; Sn -2.23 -0.79 1.34; O -1.22 0.70 2.36; Sn 0.59 2.30 -1.46; O -0.96 -2.37 1.12; O 0.50 2.77 0.47; O -1.62 1.71 -1.68; O 0.75 0.84 -2.74; O 1.61 0.47 3.01", "imaginary_wavenumber_cm⁻¹": 147}, "end": {"metals_about_the_emptied_site": "In2Zn"}, "end_over_the_start_eV": {"r²SCAN": 0.86, "HSE06": 0.86, "DD-PBE0": 0.86, "HISS": 0.91, "HSE06, relaxed": 0.83}, "barrier_eV": {"r²SCAN": 1.19, "HSE06": 1.3, "DD-PBE0": 1.3, "HISS": 1.43, "HSE06, relaxed": 1.31}, "barrier's_range_across_methods": {"eV": 0.24, "percent_of_their_mean": 18}, "zero-point_change_eV": -0.04, "rates": {"100 °C": {"prefactor_THz": 14.0, "log10_of_the_rate_per_second": {"r²SCAN": -3.0, "HSE06": -4.4, "DD-PBE0": -4.4, "HISS": -6.2, "HSE06, relaxed": -4.5}, "range_in_decades": 3.2}, "250 °C": {"prefactor_THz": 12.0, "log10_of_the_rate_per_second": {"r²SCAN": 1.6, "HSE06": 0.6, "DD-PBE0": 0.6, "HISS": -0.7, "HSE06, relaxed": 0.5}, "range_in_decades": 2.3}, "400 °C": {"prefactor_THz": 12.0, "log10_of_the_rate_per_second": {"r²SCAN": 4.1, "HSE06": 3.4, "DD-PBE0": 3.4, "HISS": 2.3, "HSE06, relaxed": 3.3}, "range_in_decades": 1.8}}}]}, {"charge": "0", "start": {"vacant_O_site_in_the_perfect_film": {"its_metals_(and_how_many_O_each_has)": "Zn at 1.95 Å (5 O), In at 2.14 Å (6 O), In at 2.21 Å (6 O), In at 2.27 Å (6 O)", "Bader_charge_e": -1.28, "electron's_potential_energy_over_the_mean_at_O_eV": 0.13}, "trapped_electrons": {"of_the_highest_filled_level": "In with 4 O has 18% (and gains 0.69 e), In with 4 O has 9% (and gains 0.35 e), Zn with 3 O has 8% (and gains 0.19 e)", "closest_of_those_metals": "In–In at 2.93 Å, against 4.07 in the perfect film"}}, "search": "13 relaxations at neighbouring places, 7 NEBs and 5 saddles", "ionising": "It can give electrons to the conduction band. In r²SCAN the lowest such way found has its top 0.00 eV over the start. That is only an upper bound, and has no rate, since the band lies well over its true edge at this k-point.", "hops": "None with a converged saddle and its electrons trapped all the way was found within about 3.5 eV, which doesn't show that there is none.", "notes": ["The search went on past any minimum in which its electrons stayed on the same two metals, or in the same lone pair of a Sn, Sb or Ge, and counted that as its own site."]}], "note_on_the_runs": "A run of rough relaxations has up to four, with the time of all and the steps of the longest.", "run_times": ["rough r²SCAN relaxations of a search, in our DFT code, 10 runs (149 atoms): 66 to 795 s each on 4 vCPUs (AMD EPYC, AMD EPYC 9755, Intel Xeon).", "rough r²SCAN bands, with their saddles and descents, in our DFT code, 35 runs (149 atoms): 276 to 4,077 s each on 4 vCPUs (AMD EPYC, AMD EPYC 9755, Intel Xeon).", "r²SCAN saddle search and single point, in our DFT code, 3 runs (149 atoms): 188 to 504 s each on 8 vCPUs (AMD EPYC, Intel Xeon).", "single points in HSE06, DD-PBE0, HISS, with the search for lower states, in our DFT code, 6 runs (149 atoms): 35 to 55 s each on one H100.", "HSE06 saddle search and single point, in our DFT code, 3 runs (149 atoms): 27 to 29 s each on one H100.", "r²SCAN relaxation and single point, in our DFT code, 4 runs (149 atoms): 152 to 322 s each on 8 vCPUs (AMD EPYC, Intel Xeon).", "HSE06 relaxation and single point, in our DFT code, 3 runs (149 atoms): 22 to 30 s each on one H100.", "the whole cell's rough r²SCAN force constants, by finite differences, in our DFT code, 4 runs (149 atoms): 150 to 171 s each on one H100.", "single point with r²SCAN, then the RPA, in our DFT code, 2 runs (149 atoms): 73 to 75 s each on one H100."]}